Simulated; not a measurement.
{"series": "Thermal ALD from Ru(EtCp)(dmpd) and N2H4", "what_changes": "the film or its face", "about": "These values are gathered from the members' own records, and the series may have further members that aren't given here. A pair of members is compared in the methods that have both. The methods disagree on it if two put it in opposite orders, each by more than any stated margin, and it's otherwise too close to tell if one is within that margin. Signs are counted likewise. A percentage is null where the mean size is within the margin. Agreement between methods doesn't show that they're right.", "quantities": [{"quantity": "the lowest temperature at which the film grows, limited or not, in K", "methods_and_checks": ["Our own mean-field simulations of thermal ALD on one face of the film, every 25 °C from 50 to 650 °C, with rate constants from plane-wave DFT: rev-vdW-DF2's structures and vibrations, and each functional's single points. Doses are 10 Pa of the precursor for 2 s and 100 Pa of each co-reactant for 10 s. optB88-vdW is close kin to rev-vdW-DF2, and RPBE has no dispersion, which can give a molecule a false barrier to landing. The model has only the film's own surface and buries free carbon only where a quantity says so, so it can miss the decomposition that ends a real window. It assumes that by-products never return, so that an uphill cycle can run, that a dose of Si or B limits itself, and that just one layer of a compound film can react in a cycle, and mixes freely. It also assumes that H and a co-reactant's own species don't crowd the precursor's, though in DFT's layers they do. Many windows rest on that, so a note gives rev-vdW-DF2's value with shared crowding where it differs. Each cycle has its own list of steps, whose choice can change a carbon-bearing precursor's growth hundreds of times, and decide whether there is any. A full layer can jam, since a step's products need their whole size in it, which can give a false lack of growth. Growth can be very sensitive to those sizes: making one residue 7% smaller cut one cycle's a hundredfold, and giving fragments that differ only in H their own sizes, in place of one, moved some onsets by over 200 K, in several functionals alike. Growth counts as the film's where it's near its composition, the precursor doesn't go on depositing with its residues, and no one foreign solid stays favoured, with over one atom a nm² of its foreign elements on the face, through all the doses (in unlimited growth, the precursor's) of the last cycle, or of most of the last ones where they swing. One usually is after some dose, so a real film may be impure. Growth doesn't count as self-limited where a longer dose of the precursor, or of a co-reactant with Al or Zn, was found to raise the deposit steeply, to several layers. All four functionals put every checked deposition from a halide, a carbonyl or RuO4 too far uphill, by about half of its enthalpy's mean size, so a lack of growth, or etching, may be false even where they agree. This model missed our pass mark against published processes (70% of each outcome right, and temperatures within 50 K, better than guessing their median and 75% in order). So did an earlier version, whose cases guided its changes. It ran at its own doses, on flat faces, and is fitted to no case, but wasn't built blind to any. Growth counted, self-limited or not, at any temperature that the paper tried, unless one foreign solid stayed favoured. The figures are rev-vdW-DF2's. Its new cases are too few for a pass. Of 6 processes that grew the metal, it grew it in 3, but all of those are just old cases with one more dose. In 6 that grew an oxide or a nitride, it grew no metal, but nothing else either. For 7 precursors, its temperatures of decomposition were a mean 219 K from the published ones (42% of the absolute temperature; +162 K with its sign), or 120 K (23%; +40 K) if their carbon can become graphite, against 85 K for guessing their median. Many of the published ones are only upper bounds, and one is disputed. On the old cases, which are no test of the changes, it grew the metal in 19 of the 24 that did (RPBE in 4, and rev-vdW-DF2 in 2 if every adsorbate crowds every other), and wrongly in 3 of the 11 that didn't. It was off by 78 K (16%; +58 K) in 18 lowest reported temperatures of growth, against 47 K for guessing, and by 267 K (50%; +255 K) in 8 of decomposition, or 126 K (24%; +37 K) with graphite, against 86 K. Temperatures outside 50 to 650 °C count as those ends, and without graphite 9 of the 15 precursors didn't decompose below 650 °C. Most of the processes that grew the metal burn the ligands of Ru, Rh or Ir, and none confirms the model's growth from a chloride, or of a silicide or an aluminide. The model also missed our pass mark on published processes for Co, Cu, Ni, Pt, W and four nitrides, with no silicide or aluminide among them. They were listed beforehand, but the model was then changed after runs on closely related cycles, and a few weren't calculated. In rev-vdW-DF2 it grew the metal in 13 of 15 that did (7 if every adsorbate crowds every other, and 4 in RPBE), though two of those were only a Cu precursor's own decomposition. The count stayed at 13 until more of nitrogen's steps were added, which made it 14, but that came after these results had been seen, so the gain is no test. It grew the metal in just 2 of 12 more that had been set aside as poorer tests. It grew a conducting nitride in 2 of 10 that did, and only from 450 °C. Of 28 that gave an oxide, another nitride or nothing, it wrongly grew the conductor in 11 (4 with that crowding), and nothing in 14. With O₂ or O₃ as the only co-reactant, all 12 processes of Co, Cu, Ni and W really gave oxides, but it gave the metal in 7. It was off by a mean 122 K (23% of the absolute temperature; +89 K with its sign) in 11 lowest reported temperatures of growth, most of all on the nitrides, against 79 K for guessing their median. In 11 temperatures of decomposition, many only bounds and none on Cu or Ni, it was off by 264 K (51%; +264 K), or 135 K (26%; +84 K) with graphite, against 66 K. Those figures count as 650 °C the 2 that didn't grow below that, and the 7 that didn't decompose (1 with graphite)."], "members": [{"member": "Ru(0001)", "note": "None up to 923 K in RPBE. With shared crowding, 823 K. At 425 °C rev-vdW-DF2 favours solid C after Ru(EtCp)(dmpd), by 0.79 eV an atom. The model keeps such atoms on top, for another dose to remove, so a real film may be less pure, or that solid. The precursor's carbon has no sink in the model's main runs, so any that stays shuts the face, and limits the growth by assumption. A lack of deposition by the precursor alone, or a window's upper end, is therefore no sign that it's stable. In the other limit, if its carbon can also become graphite with no barrier, which may be too easy, the precursor alone first goes on depositing at 250 °C in rev-vdW-DF2. Only bare C atoms and chains become graphite, so any other fragments can jam the face, and delay that by over 100 K.", "rev-vdW-DF2": 698.0, "r²SCAN+rVV10": 748.0, "optB88-vdW": 623.0}, {"member": "Ru(10-11)", "note": "None up to 923 K in RPBE. With shared crowding, 698 K. The cycles already deposit from 648 K in r²SCAN+rVV10 (solid C), and only the favouring of that solid keeps this from counting. How much of it would form wasn't calculated. At 375 °C rev-vdW-DF2 favours solid C after Ru(EtCp)(dmpd), by 0.46 eV an atom. The model keeps such atoms on top, for another dose to remove, so a real film may be less pure, or that solid. The precursor's carbon has no sink in the model's main runs, so any that stays shuts the face, and limits the growth by assumption. A lack of deposition by the precursor alone, or a window's upper end, is therefore no sign that it's stable. In the other limit, if its carbon can also become graphite with no barrier, which may be too easy, the precursor alone first goes on depositing at 300 °C in rev-vdW-DF2. Only bare C atoms and chains become graphite, so any other fragments can jam the face, and delay that by over 100 K.", "rev-vdW-DF2": 623.0, "r²SCAN+rVV10": 673.0, "optB88-vdW": 748.0}, {"member": "Ru(10-15)", "note": "With shared crowding, 773 K. The cycles already deposit from 698 K in r²SCAN+rVV10 (solid C) and 673 K in optB88-vdW (solid C), and only the favouring of that solid keeps this from counting. How much of it would form wasn't calculated. At 425 °C rev-vdW-DF2 favours solid C after Ru(EtCp)(dmpd), by 0.46 eV an atom. The model keeps such atoms on top, for another dose to remove, so a real film may be less pure, or that solid. In the model all sites are alike, and each fragment and top has the best place that was found, so on this face every site can act as the step's edge, and the terraces have no paths of their own. As the precursor lands, a ligand already lets go of much of its hold on the metal, so its binding includes that, and its first barriers aren't those of the whole molecule. Whether a search finds such a form is partly chance, and can make similar precursors' binding differ by over 2 eV. The precursor's carbon has no sink in the model's main runs, so any that stays shuts the face, and limits the growth by assumption. A lack of deposition by the precursor alone, or a window's upper end, is therefore no sign that it's stable. In the other limit, if its carbon can also become graphite with no barrier, which may be too easy, the precursor alone first goes on depositing at 275 °C in rev-vdW-DF2. Only bare C atoms and chains become graphite, so any other fragments can jam the face, and delay that by over 100 K. At 425 °C in RPBE the cycles don't settle, but swing, and their mean is given. Such swings need the model's uniform layer, and may not be real.", "rev-vdW-DF2": 698.0, "r²SCAN+rVV10": 723.0, "optB88-vdW": 698.0, "RPBE": 698.0}], "agreement": {"margin": 25.0, "all methods but RPBE": {"on_each_member's_sign": {"agree": 3, "disagree": 0}, "on_each_pair's_order": {"agree": 0, "disagree": 2, "too_close_to_tell": 1}}, "all methods": {"on_each_member's_sign": {"agree": 3, "disagree": 0}, "on_each_pair's_order": {"agree": 0, "disagree": 2, "too_close_to_tell": 1}}, "r²SCAN+rVV10 against rev-vdW-DF2": {"on_each_member's_sign": {"agree": 3, "disagree": 0}, "on_each_pair's_order": {"agree": 2, "disagree": 0, "too_close_to_tell": 1}, "mean_difference": 41.7, "mean_absolute_difference_as_percent_of_the_mean_size": 6.2, "mean_absolute_difference_in_changes_between_members_as_percent_of_their_mean_size": 33.3}, "optB88-vdW against rev-vdW-DF2": {"on_each_member's_sign": {"agree": 3, "disagree": 0}, "on_each_pair's_order": {"agree": 0, "disagree": 2, "too_close_to_tell": 1}, "mean_difference": 16.7, "mean_absolute_difference_as_percent_of_the_mean_size": 9.9, "mean_absolute_difference_in_changes_between_members_as_percent_of_their_mean_size": 266.7}}}, {"quantity": "the lowest temperature at which one dose of the precursor by itself leaves a C atom a nm² in broken ligands, in K", "methods_and_checks": ["Our own mean-field simulations of thermal ALD on one face of the film, every 25 °C from 50 to 650 °C, with rate constants from plane-wave DFT: rev-vdW-DF2's structures and vibrations, and each functional's single points. Doses are 10 Pa of the precursor for 2 s and 100 Pa of each co-reactant for 10 s. optB88-vdW is close kin to rev-vdW-DF2, and RPBE has no dispersion, which can give a molecule a false barrier to landing. The model has only the film's own surface and buries free carbon only where a quantity says so, so it can miss the decomposition that ends a real window. It assumes that by-products never return, so that an uphill cycle can run, that a dose of Si or B limits itself, and that just one layer of a compound film can react in a cycle, and mixes freely. It also assumes that H and a co-reactant's own species don't crowd the precursor's, though in DFT's layers they do. Many windows rest on that, so a note gives rev-vdW-DF2's value with shared crowding where it differs. Each cycle has its own list of steps, whose choice can change a carbon-bearing precursor's growth hundreds of times, and decide whether there is any. A full layer can jam, since a step's products need their whole size in it, which can give a false lack of growth. Growth can be very sensitive to those sizes: making one residue 7% smaller cut one cycle's a hundredfold, and giving fragments that differ only in H their own sizes, in place of one, moved some onsets by over 200 K, in several functionals alike. Growth counts as the film's where it's near its composition, the precursor doesn't go on depositing with its residues, and no one foreign solid stays favoured, with over one atom a nm² of its foreign elements on the face, through all the doses (in unlimited growth, the precursor's) of the last cycle, or of most of the last ones where they swing. One usually is after some dose, so a real film may be impure. Growth doesn't count as self-limited where a longer dose of the precursor, or of a co-reactant with Al or Zn, was found to raise the deposit steeply, to several layers. All four functionals put every checked deposition from a halide, a carbonyl or RuO4 too far uphill, by about half of its enthalpy's mean size, so a lack of growth, or etching, may be false even where they agree. This model missed our pass mark against published processes (70% of each outcome right, and temperatures within 50 K, better than guessing their median and 75% in order). So did an earlier version, whose cases guided its changes. It ran at its own doses, on flat faces, and is fitted to no case, but wasn't built blind to any. Growth counted, self-limited or not, at any temperature that the paper tried, unless one foreign solid stayed favoured. The figures are rev-vdW-DF2's. Its new cases are too few for a pass. Of 6 processes that grew the metal, it grew it in 3, but all of those are just old cases with one more dose. In 6 that grew an oxide or a nitride, it grew no metal, but nothing else either. For 7 precursors, its temperatures of decomposition were a mean 219 K from the published ones (42% of the absolute temperature; +162 K with its sign), or 120 K (23%; +40 K) if their carbon can become graphite, against 85 K for guessing their median. Many of the published ones are only upper bounds, and one is disputed. On the old cases, which are no test of the changes, it grew the metal in 19 of the 24 that did (RPBE in 4, and rev-vdW-DF2 in 2 if every adsorbate crowds every other), and wrongly in 3 of the 11 that didn't. It was off by 78 K (16%; +58 K) in 18 lowest reported temperatures of growth, against 47 K for guessing, and by 267 K (50%; +255 K) in 8 of decomposition, or 126 K (24%; +37 K) with graphite, against 86 K. Temperatures outside 50 to 650 °C count as those ends, and without graphite 9 of the 15 precursors didn't decompose below 650 °C. Most of the processes that grew the metal burn the ligands of Ru, Rh or Ir, and none confirms the model's growth from a chloride, or of a silicide or an aluminide. The model also missed our pass mark on published processes for Co, Cu, Ni, Pt, W and four nitrides, with no silicide or aluminide among them. They were listed beforehand, but the model was then changed after runs on closely related cycles, and a few weren't calculated. In rev-vdW-DF2 it grew the metal in 13 of 15 that did (7 if every adsorbate crowds every other, and 4 in RPBE), though two of those were only a Cu precursor's own decomposition. The count stayed at 13 until more of nitrogen's steps were added, which made it 14, but that came after these results had been seen, so the gain is no test. It grew the metal in just 2 of 12 more that had been set aside as poorer tests. It grew a conducting nitride in 2 of 10 that did, and only from 450 °C. Of 28 that gave an oxide, another nitride or nothing, it wrongly grew the conductor in 11 (4 with that crowding), and nothing in 14. With O₂ or O₃ as the only co-reactant, all 12 processes of Co, Cu, Ni and W really gave oxides, but it gave the metal in 7. It was off by a mean 122 K (23% of the absolute temperature; +89 K with its sign) in 11 lowest reported temperatures of growth, most of all on the nitrides, against 79 K for guessing their median. In 11 temperatures of decomposition, many only bounds and none on Cu or Ni, it was off by 264 K (51%; +264 K), or 135 K (26%; +84 K) with graphite, against 66 K. Those figures count as 650 °C the 2 that didn't grow below that, and the 7 that didn't decompose (1 with graphite)."], "members": [{"member": "Ru(0001)", "note": "None up to 923 K in RPBE. Perhaps lower in rev-vdW-DF2, r²SCAN+rVV10 and optB88-vdW. The precursor's carbon has no sink in the model's main runs, so any that stays shuts the face, and limits the growth by assumption. A lack of deposition by the precursor alone, or a window's upper end, is therefore no sign that it's stable. In the other limit, if its carbon can also become graphite with no barrier, which may be too easy, the precursor alone first goes on depositing at 250 °C in rev-vdW-DF2. Only bare C atoms and chains become graphite, so any other fragments can jam the face, and delay that by over 100 K.", "rev-vdW-DF2": 323.0, "r²SCAN+rVV10": 323.0, "optB88-vdW": 323.0}, {"member": "Ru(10-11)", "note": "None up to 923 K in RPBE. Perhaps lower in rev-vdW-DF2, r²SCAN+rVV10 and optB88-vdW. The precursor's carbon has no sink in the model's main runs, so any that stays shuts the face, and limits the growth by assumption. A lack of deposition by the precursor alone, or a window's upper end, is therefore no sign that it's stable. In the other limit, if its carbon can also become graphite with no barrier, which may be too easy, the precursor alone first goes on depositing at 300 °C in rev-vdW-DF2. Only bare C atoms and chains become graphite, so any other fragments can jam the face, and delay that by over 100 K.", "rev-vdW-DF2": 323.0, "r²SCAN+rVV10": 323.0, "optB88-vdW": 323.0}, {"member": "Ru(10-15)", "note": "Perhaps lower in rev-vdW-DF2, r²SCAN+rVV10, optB88-vdW and RPBE. In the model all sites are alike, and each fragment and top has the best place that was found, so on this face every site can act as the step's edge, and the terraces have no paths of their own. As the precursor lands, a ligand already lets go of much of its hold on the metal, so its binding includes that, and its first barriers aren't those of the whole molecule. Whether a search finds such a form is partly chance, and can make similar precursors' binding differ by over 2 eV. The precursor's carbon has no sink in the model's main runs, so any that stays shuts the face, and limits the growth by assumption. A lack of deposition by the precursor alone, or a window's upper end, is therefore no sign that it's stable. In the other limit, if its carbon can also become graphite with no barrier, which may be too easy, the precursor alone first goes on depositing at 275 °C in rev-vdW-DF2. Only bare C atoms and chains become graphite, so any other fragments can jam the face, and delay that by over 100 K.", "rev-vdW-DF2": 323.0, "r²SCAN+rVV10": 323.0, "optB88-vdW": 323.0, "RPBE": 323.0}], "agreement": {"margin": 25.0, "all methods but RPBE": {"on_each_member's_sign": {"agree": 3, "disagree": 0}, "on_each_pair's_order": {"agree": 0, "disagree": 0, "too_close_to_tell": 3}}, "all methods": {"on_each_member's_sign": {"agree": 3, "disagree": 0}, "on_each_pair's_order": {"agree": 0, "disagree": 0, "too_close_to_tell": 3}}, "r²SCAN+rVV10 against rev-vdW-DF2": {"on_each_member's_sign": {"agree": 3, "disagree": 0}, "on_each_pair's_order": {"agree": 0, "disagree": 0, "too_close_to_tell": 3}, "mean_difference": 0.0, "mean_absolute_difference_as_percent_of_the_mean_size": 0.0, "mean_absolute_difference_in_changes_between_members_as_percent_of_their_mean_size": null}, "optB88-vdW against rev-vdW-DF2": {"on_each_member's_sign": {"agree": 3, "disagree": 0}, "on_each_pair's_order": {"agree": 0, "disagree": 0, "too_close_to_tell": 3}, "mean_difference": 0.0, "mean_absolute_difference_as_percent_of_the_mean_size": 0.0, "mean_absolute_difference_in_changes_between_members_as_percent_of_their_mean_size": null}}}, {"quantity": "the lowest temperature at which the precursor by itself goes on depositing if its carbon can also become graphite with no barrier, in K", "methods_and_checks": ["Our own mean-field simulations of thermal ALD on one face of the film, every 25 °C from 50 to 650 °C, with rate constants from plane-wave DFT: rev-vdW-DF2's structures and vibrations, and each functional's single points. Doses are 10 Pa of the precursor for 2 s and 100 Pa of each co-reactant for 10 s. optB88-vdW is close kin to rev-vdW-DF2, and RPBE has no dispersion, which can give a molecule a false barrier to landing. The model has only the film's own surface and buries free carbon only where a quantity says so, so it can miss the decomposition that ends a real window. It assumes that by-products never return, so that an uphill cycle can run, that a dose of Si or B limits itself, and that just one layer of a compound film can react in a cycle, and mixes freely. It also assumes that H and a co-reactant's own species don't crowd the precursor's, though in DFT's layers they do. Many windows rest on that, so a note gives rev-vdW-DF2's value with shared crowding where it differs. Each cycle has its own list of steps, whose choice can change a carbon-bearing precursor's growth hundreds of times, and decide whether there is any. A full layer can jam, since a step's products need their whole size in it, which can give a false lack of growth. Growth can be very sensitive to those sizes: making one residue 7% smaller cut one cycle's a hundredfold, and giving fragments that differ only in H their own sizes, in place of one, moved some onsets by over 200 K, in several functionals alike. Growth counts as the film's where it's near its composition, the precursor doesn't go on depositing with its residues, and no one foreign solid stays favoured, with over one atom a nm² of its foreign elements on the face, through all the doses (in unlimited growth, the precursor's) of the last cycle, or of most of the last ones where they swing. One usually is after some dose, so a real film may be impure. Growth doesn't count as self-limited where a longer dose of the precursor, or of a co-reactant with Al or Zn, was found to raise the deposit steeply, to several layers. All four functionals put every checked deposition from a halide, a carbonyl or RuO4 too far uphill, by about half of its enthalpy's mean size, so a lack of growth, or etching, may be false even where they agree. This model missed our pass mark against published processes (70% of each outcome right, and temperatures within 50 K, better than guessing their median and 75% in order). So did an earlier version, whose cases guided its changes. It ran at its own doses, on flat faces, and is fitted to no case, but wasn't built blind to any. Growth counted, self-limited or not, at any temperature that the paper tried, unless one foreign solid stayed favoured. The figures are rev-vdW-DF2's. Its new cases are too few for a pass. Of 6 processes that grew the metal, it grew it in 3, but all of those are just old cases with one more dose. In 6 that grew an oxide or a nitride, it grew no metal, but nothing else either. For 7 precursors, its temperatures of decomposition were a mean 219 K from the published ones (42% of the absolute temperature; +162 K with its sign), or 120 K (23%; +40 K) if their carbon can become graphite, against 85 K for guessing their median. Many of the published ones are only upper bounds, and one is disputed. On the old cases, which are no test of the changes, it grew the metal in 19 of the 24 that did (RPBE in 4, and rev-vdW-DF2 in 2 if every adsorbate crowds every other), and wrongly in 3 of the 11 that didn't. It was off by 78 K (16%; +58 K) in 18 lowest reported temperatures of growth, against 47 K for guessing, and by 267 K (50%; +255 K) in 8 of decomposition, or 126 K (24%; +37 K) with graphite, against 86 K. Temperatures outside 50 to 650 °C count as those ends, and without graphite 9 of the 15 precursors didn't decompose below 650 °C. Most of the processes that grew the metal burn the ligands of Ru, Rh or Ir, and none confirms the model's growth from a chloride, or of a silicide or an aluminide. The model also missed our pass mark on published processes for Co, Cu, Ni, Pt, W and four nitrides, with no silicide or aluminide among them. They were listed beforehand, but the model was then changed after runs on closely related cycles, and a few weren't calculated. In rev-vdW-DF2 it grew the metal in 13 of 15 that did (7 if every adsorbate crowds every other, and 4 in RPBE), though two of those were only a Cu precursor's own decomposition. The count stayed at 13 until more of nitrogen's steps were added, which made it 14, but that came after these results had been seen, so the gain is no test. It grew the metal in just 2 of 12 more that had been set aside as poorer tests. It grew a conducting nitride in 2 of 10 that did, and only from 450 °C. Of 28 that gave an oxide, another nitride or nothing, it wrongly grew the conductor in 11 (4 with that crowding), and nothing in 14. With O₂ or O₃ as the only co-reactant, all 12 processes of Co, Cu, Ni and W really gave oxides, but it gave the metal in 7. It was off by a mean 122 K (23% of the absolute temperature; +89 K with its sign) in 11 lowest reported temperatures of growth, most of all on the nitrides, against 79 K for guessing their median. In 11 temperatures of decomposition, many only bounds and none on Cu or Ni, it was off by 264 K (51%; +264 K), or 135 K (26%; +84 K) with graphite, against 66 K. Those figures count as 650 °C the 2 that didn't grow below that, and the 7 that didn't decompose (1 with graphite)."], "members": [{"member": "Ru(0001)", "note": "No temperature can be given in RPBE. The precursor's carbon has no sink in the model's main runs, so any that stays shuts the face, and limits the growth by assumption. A lack of deposition by the precursor alone, or a window's upper end, is therefore no sign that it's stable. In the other limit, if its carbon can also become graphite with no barrier, which may be too easy, the precursor alone first goes on depositing at 250 °C in rev-vdW-DF2. Only bare C atoms and chains become graphite, so any other fragments can jam the face, and delay that by over 100 K.", "rev-vdW-DF2": 523.0, "r²SCAN+rVV10": 548.0, "optB88-vdW": 523.0}, {"member": "Ru(10-11)", "note": "No temperature can be given in RPBE. The precursor's carbon has no sink in the model's main runs, so any that stays shuts the face, and limits the growth by assumption. A lack of deposition by the precursor alone, or a window's upper end, is therefore no sign that it's stable. In the other limit, if its carbon can also become graphite with no barrier, which may be too easy, the precursor alone first goes on depositing at 300 °C in rev-vdW-DF2. Only bare C atoms and chains become graphite, so any other fragments can jam the face, and delay that by over 100 K.", "rev-vdW-DF2": 573.0, "r²SCAN+rVV10": 623.0, "optB88-vdW": 573.0}, {"member": "Ru(10-15)", "note": "In the model all sites are alike, and each fragment and top has the best place that was found, so on this face every site can act as the step's edge, and the terraces have no paths of their own. As the precursor lands, a ligand already lets go of much of its hold on the metal, so its binding includes that, and its first barriers aren't those of the whole molecule. Whether a search finds such a form is partly chance, and can make similar precursors' binding differ by over 2 eV. The precursor's carbon has no sink in the model's main runs, so any that stays shuts the face, and limits the growth by assumption. A lack of deposition by the precursor alone, or a window's upper end, is therefore no sign that it's stable. In the other limit, if its carbon can also become graphite with no barrier, which may be too easy, the precursor alone first goes on depositing at 275 °C in rev-vdW-DF2. Only bare C atoms and chains become graphite, so any other fragments can jam the face, and delay that by over 100 K.", "rev-vdW-DF2": 548.0, "r²SCAN+rVV10": 598.0, "optB88-vdW": 573.0, "RPBE": 548.0}], "agreement": {"margin": 25.0, "all methods but RPBE": {"on_each_member's_sign": {"agree": 3, "disagree": 0}, "on_each_pair's_order": {"agree": 1, "disagree": 0, "too_close_to_tell": 2}}, "all methods": {"on_each_member's_sign": {"agree": 3, "disagree": 0}, "on_each_pair's_order": {"agree": 1, "disagree": 0, "too_close_to_tell": 2}}, "r²SCAN+rVV10 against rev-vdW-DF2": {"on_each_member's_sign": {"agree": 3, "disagree": 0}, "on_each_pair's_order": {"agree": 1, "disagree": 0, "too_close_to_tell": 2}, "mean_difference": 41.7, "mean_absolute_difference_as_percent_of_the_mean_size": 7.6, "mean_absolute_difference_in_changes_between_members_as_percent_of_their_mean_size": 50.0}, "optB88-vdW against rev-vdW-DF2": {"on_each_member's_sign": {"agree": 3, "disagree": 0}, "on_each_pair's_order": {"agree": 1, "disagree": 0, "too_close_to_tell": 2}, "mean_difference": 8.33, "mean_absolute_difference_as_percent_of_the_mean_size": 1.5, "mean_absolute_difference_in_changes_between_members_as_percent_of_their_mean_size": 50.0}}}, {"quantity": "the width of the film's window of self-limited growth up to 400 °C, in K (25 for each temperature in it)", "methods_and_checks": ["Our own mean-field simulations of thermal ALD on one face of the film, every 25 °C from 50 to 650 °C, with rate constants from plane-wave DFT: rev-vdW-DF2's structures and vibrations, and each functional's single points. Doses are 10 Pa of the precursor for 2 s and 100 Pa of each co-reactant for 10 s. optB88-vdW is close kin to rev-vdW-DF2, and RPBE has no dispersion, which can give a molecule a false barrier to landing. The model has only the film's own surface and buries free carbon only where a quantity says so, so it can miss the decomposition that ends a real window. It assumes that by-products never return, so that an uphill cycle can run, that a dose of Si or B limits itself, and that just one layer of a compound film can react in a cycle, and mixes freely. It also assumes that H and a co-reactant's own species don't crowd the precursor's, though in DFT's layers they do. Many windows rest on that, so a note gives rev-vdW-DF2's value with shared crowding where it differs. Each cycle has its own list of steps, whose choice can change a carbon-bearing precursor's growth hundreds of times, and decide whether there is any. A full layer can jam, since a step's products need their whole size in it, which can give a false lack of growth. Growth can be very sensitive to those sizes: making one residue 7% smaller cut one cycle's a hundredfold, and giving fragments that differ only in H their own sizes, in place of one, moved some onsets by over 200 K, in several functionals alike. Growth counts as the film's where it's near its composition, the precursor doesn't go on depositing with its residues, and no one foreign solid stays favoured, with over one atom a nm² of its foreign elements on the face, through all the doses (in unlimited growth, the precursor's) of the last cycle, or of most of the last ones where they swing. One usually is after some dose, so a real film may be impure. Growth doesn't count as self-limited where a longer dose of the precursor, or of a co-reactant with Al or Zn, was found to raise the deposit steeply, to several layers. All four functionals put every checked deposition from a halide, a carbonyl or RuO4 too far uphill, by about half of its enthalpy's mean size, so a lack of growth, or etching, may be false even where they agree. This model missed our pass mark against published processes (70% of each outcome right, and temperatures within 50 K, better than guessing their median and 75% in order). So did an earlier version, whose cases guided its changes. It ran at its own doses, on flat faces, and is fitted to no case, but wasn't built blind to any. Growth counted, self-limited or not, at any temperature that the paper tried, unless one foreign solid stayed favoured. The figures are rev-vdW-DF2's. Its new cases are too few for a pass. Of 6 processes that grew the metal, it grew it in 3, but all of those are just old cases with one more dose. In 6 that grew an oxide or a nitride, it grew no metal, but nothing else either. For 7 precursors, its temperatures of decomposition were a mean 219 K from the published ones (42% of the absolute temperature; +162 K with its sign), or 120 K (23%; +40 K) if their carbon can become graphite, against 85 K for guessing their median. Many of the published ones are only upper bounds, and one is disputed. On the old cases, which are no test of the changes, it grew the metal in 19 of the 24 that did (RPBE in 4, and rev-vdW-DF2 in 2 if every adsorbate crowds every other), and wrongly in 3 of the 11 that didn't. It was off by 78 K (16%; +58 K) in 18 lowest reported temperatures of growth, against 47 K for guessing, and by 267 K (50%; +255 K) in 8 of decomposition, or 126 K (24%; +37 K) with graphite, against 86 K. Temperatures outside 50 to 650 °C count as those ends, and without graphite 9 of the 15 precursors didn't decompose below 650 °C. Most of the processes that grew the metal burn the ligands of Ru, Rh or Ir, and none confirms the model's growth from a chloride, or of a silicide or an aluminide. The model also missed our pass mark on published processes for Co, Cu, Ni, Pt, W and four nitrides, with no silicide or aluminide among them. They were listed beforehand, but the model was then changed after runs on closely related cycles, and a few weren't calculated. In rev-vdW-DF2 it grew the metal in 13 of 15 that did (7 if every adsorbate crowds every other, and 4 in RPBE), though two of those were only a Cu precursor's own decomposition. The count stayed at 13 until more of nitrogen's steps were added, which made it 14, but that came after these results had been seen, so the gain is no test. It grew the metal in just 2 of 12 more that had been set aside as poorer tests. It grew a conducting nitride in 2 of 10 that did, and only from 450 °C. Of 28 that gave an oxide, another nitride or nothing, it wrongly grew the conductor in 11 (4 with that crowding), and nothing in 14. With O₂ or O₃ as the only co-reactant, all 12 processes of Co, Cu, Ni and W really gave oxides, but it gave the metal in 7. It was off by a mean 122 K (23% of the absolute temperature; +89 K with its sign) in 11 lowest reported temperatures of growth, most of all on the nitrides, against 79 K for guessing their median. In 11 temperatures of decomposition, many only bounds and none on Cu or Ni, it was off by 264 K (51%; +264 K), or 135 K (26%; +84 K) with graphite, against 66 K. Those figures count as 650 °C the 2 that didn't grow below that, and the 7 that didn't decompose (1 with graphite)."], "members": [{"member": "Ru(0001)", "note": "The precursor's carbon has no sink in the model's main runs, so any that stays shuts the face, and limits the growth by assumption. A lack of deposition by the precursor alone, or a window's upper end, is therefore no sign that it's stable. In the other limit, if its carbon can also become graphite with no barrier, which may be too easy, the precursor alone first goes on depositing at 250 °C in rev-vdW-DF2. Only bare C atoms and chains become graphite, so any other fragments can jam the face, and delay that by over 100 K.", "rev-vdW-DF2": 0.0, "r²SCAN+rVV10": 0.0, "optB88-vdW": 75.0, "RPBE": 0.0}, {"member": "Ru(10-11)", "note": "With shared crowding, 0 K. The precursor's own deposition leaves 0 K of rev-vdW-DF2's window if its carbon can also become graphite with no barrier. At 375 °C rev-vdW-DF2 favours solid C after Ru(EtCp)(dmpd), by 0.46 eV an atom. The model keeps such atoms on top, for another dose to remove, so a real film may be less pure, or that solid. The precursor's carbon has no sink in the model's main runs, so any that stays shuts the face, and limits the growth by assumption. A lack of deposition by the precursor alone, or a window's upper end, is therefore no sign that it's stable. In the other limit, if its carbon can also become graphite with no barrier, which may be too easy, the precursor alone first goes on depositing at 300 °C in rev-vdW-DF2. Only bare C atoms and chains become graphite, so any other fragments can jam the face, and delay that by over 100 K.", "rev-vdW-DF2": 75.0, "r²SCAN+rVV10": 25.0, "optB88-vdW": 0.0, "RPBE": 0.0}, {"member": "Ru(10-15)", "note": "In the model all sites are alike, and each fragment and top has the best place that was found, so on this face every site can act as the step's edge, and the terraces have no paths of their own. As the precursor lands, a ligand already lets go of much of its hold on the metal, so its binding includes that, and its first barriers aren't those of the whole molecule. Whether a search finds such a form is partly chance, and can make similar precursors' binding differ by over 2 eV. The precursor's carbon has no sink in the model's main runs, so any that stays shuts the face, and limits the growth by assumption. A lack of deposition by the precursor alone, or a window's upper end, is therefore no sign that it's stable. In the other limit, if its carbon can also become graphite with no barrier, which may be too easy, the precursor alone first goes on depositing at 275 °C in rev-vdW-DF2. Only bare C atoms and chains become graphite, so any other fragments can jam the face, and delay that by over 100 K. At 425 °C in RPBE the cycles don't settle, but swing, and their mean is given. Such swings need the model's uniform layer, and may not be real.", "rev-vdW-DF2": 0.0, "r²SCAN+rVV10": 0.0, "optB88-vdW": 0.0, "RPBE": 0.0}], "agreement": {"margin": 25.0, "all methods but RPBE": {"on_each_member's_sign": {"agree": 0, "disagree": 0, "too_close_to_tell": 3}, "on_each_pair's_order": {"agree": 0, "disagree": 1, "too_close_to_tell": 2}}, "all methods": {"on_each_member's_sign": {"agree": 0, "disagree": 0, "too_close_to_tell": 3}, "on_each_pair's_order": {"agree": 0, "disagree": 1, "too_close_to_tell": 2}}, "r²SCAN+rVV10 against rev-vdW-DF2": {"on_each_member's_sign": {"agree": 0, "disagree": 0, "too_close_to_tell": 3}, "on_each_pair's_order": {"agree": 0, "disagree": 0, "too_close_to_tell": 3}, "mean_difference": -16.7, "mean_absolute_difference_as_percent_of_the_mean_size": null, "mean_absolute_difference_in_changes_between_members_as_percent_of_their_mean_size": 66.7}, "optB88-vdW against rev-vdW-DF2": {"on_each_member's_sign": {"agree": 0, "disagree": 0, "too_close_to_tell": 3}, "on_each_pair's_order": {"agree": 0, "disagree": 1, "too_close_to_tell": 2}, "mean_difference": 0.0, "mean_absolute_difference_as_percent_of_the_mean_size": null, "mean_absolute_difference_in_changes_between_members_as_percent_of_their_mean_size": 200.0}, "RPBE against rev-vdW-DF2": {"on_each_member's_sign": {"agree": 0, "disagree": 0, "too_close_to_tell": 3}, "on_each_pair's_order": {"agree": 0, "disagree": 0, "too_close_to_tell": 3}, "mean_difference": -25.0, "mean_absolute_difference_as_percent_of_the_mean_size": null, "mean_absolute_difference_in_changes_between_members_as_percent_of_their_mean_size": 100.0}}}]}